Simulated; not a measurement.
{"series": "Solutes at the B step (close-packed, with a triangular microfacet) on Pd(111)", "what_changes": "the guest", "about": "These values are gathered from the members' own records, and the series may have further members that aren't given here. A pair of members is compared in the methods that have both. The methods disagree on it if two put it in opposite orders, each by more than any stated margin, and it's otherwise too close to tell if one is within that margin. Signs are counted likewise. A percentage is null where the mean size is within the margin. Agreement between methods doesn't show that they're right.", "quantities": [{"quantity": "the binding to the step, in eV", "methods_and_checks": ["Single points in VASP on PBEsol's structures, each stretched to the method's own bulk lattice, at 0 K and with no reconstruction. The method missed our check of whether guests gather at steps: r²SCAN+rVV10 matched 27 of 29 observations on our usual k-mesh, but so does always guessing steps. The cell's size is the largest numerical error that we found. In PBEsol tests of guests on Cu, Mo and Ru, terraces about 1.5 times as wide moved the binding by 0.01 to 0.12 eV, which is 5 to 40% of those over 0.1 eV."], "members": [{"member": "Cd", "note": "This metal is nearly magnetic, and spin wasn't tried, so r²SCAN+rVV10's values may not be of its lowest state.", "r²SCAN+rVV10": 0.16, "PBEsol": 0.2, "RPBE": 0.15}, {"member": "In", "note": "This metal is nearly magnetic, and spin wasn't tried, so r²SCAN+rVV10's values may not be of its lowest state.", "r²SCAN+rVV10": 0.06, "PBEsol": 0.09, "RPBE": 0.05}], "agreement": {"margin": 0.05, "all methods": {"on_each_member's_sign": {"agree": 1, "disagree": 0, "too_close_to_tell": 1}, "on_each_pair's_order": {"agree": 1, "disagree": 0}}, "PBEsol against r²SCAN+rVV10": {"on_each_member's_sign": {"agree": 2, "disagree": 0}, "on_each_pair's_order": {"agree": 1, "disagree": 0}, "mean_difference": 0.035, "mean_absolute_difference_as_percent_of_the_mean_size": 31.8, "mean_absolute_difference_in_changes_between_members_as_percent_of_their_mean_size": 10.0}, "RPBE against r²SCAN+rVV10": {"on_each_member's_sign": {"agree": 1, "disagree": 0, "too_close_to_tell": 1}, "on_each_pair's_order": {"agree": 1, "disagree": 0}, "mean_difference": -0.01, "mean_absolute_difference_as_percent_of_the_mean_size": 9.1, "mean_absolute_difference_in_changes_between_members_as_percent_of_their_mean_size": 0.0}}}, {"quantity": "the energy in the edge, relative to that in the terrace, in eV", "methods_and_checks": ["Single points in VASP on PBEsol's structures, each stretched to the method's own bulk lattice, at 0 K and with no reconstruction. The method missed our check of whether guests gather at steps: r²SCAN+rVV10 matched 27 of 29 observations on our usual k-mesh, but so does always guessing steps. The cell's size is the largest numerical error that we found. In PBEsol tests of guests on Cu, Mo and Ru, terraces about 1.5 times as wide moved the binding by 0.01 to 0.12 eV, which is 5 to 40% of those over 0.1 eV."], "members": [{"member": "Cd", "note": "This metal is nearly magnetic, and spin wasn't tried, so r²SCAN+rVV10's values may not be of its lowest state.", "r²SCAN+rVV10": -0.16, "PBEsol": -0.2, "RPBE": -0.15}, {"member": "In", "note": "This metal is nearly magnetic, and spin wasn't tried, so r²SCAN+rVV10's values may not be of its lowest state.", "r²SCAN+rVV10": -0.06, "PBEsol": -0.09, "RPBE": -0.05}], "agreement": {"margin": 0.05, "all methods": {"on_each_member's_sign": {"agree": 1, "disagree": 0, "too_close_to_tell": 1}, "on_each_pair's_order": {"agree": 1, "disagree": 0}}, "PBEsol against r²SCAN+rVV10": {"on_each_member's_sign": {"agree": 2, "disagree": 0}, "on_each_pair's_order": {"agree": 1, "disagree": 0}, "mean_difference": -0.035, "mean_absolute_difference_as_percent_of_the_mean_size": 31.8, "mean_absolute_difference_in_changes_between_members_as_percent_of_their_mean_size": 10.0}, "RPBE against r²SCAN+rVV10": {"on_each_member's_sign": {"agree": 1, "disagree": 0, "too_close_to_tell": 1}, "on_each_pair's_order": {"agree": 1, "disagree": 0}, "mean_difference": 0.01, "mean_absolute_difference_as_percent_of_the_mean_size": 9.1, "mean_absolute_difference_in_changes_between_members_as_percent_of_their_mean_size": 0.0}}}, {"quantity": "the energy in the foot, relative to that in the terrace, in eV", "methods_and_checks": ["Single points in VASP on PBEsol's structures, each stretched to the method's own bulk lattice, at 0 K and with no reconstruction. The method missed our check of whether guests gather at steps: r²SCAN+rVV10 matched 27 of 29 observations on our usual k-mesh, but so does always guessing steps. The cell's size is the largest numerical error that we found. In PBEsol tests of guests on Cu, Mo and Ru, terraces about 1.5 times as wide moved the binding by 0.01 to 0.12 eV, which is 5 to 40% of those over 0.1 eV."], "members": [{"member": "Cd", "note": "This metal is nearly magnetic, and spin wasn't tried, so r²SCAN+rVV10's values may not be of its lowest state.", "r²SCAN+rVV10": 0.19, "PBEsol": 0.23, "RPBE": 0.16}, {"member": "In", "note": "This metal is nearly magnetic, and spin wasn't tried, so r²SCAN+rVV10's values may not be of its lowest state.", "r²SCAN+rVV10": 0.13, "PBEsol": 0.16, "RPBE": 0.05}], "agreement": {"margin": 0.05, "all methods": {"on_each_member's_sign": {"agree": 1, "disagree": 0, "too_close_to_tell": 1}, "on_each_pair's_order": {"agree": 1, "disagree": 0}}, "PBEsol against r²SCAN+rVV10": {"on_each_member's_sign": {"agree": 2, "disagree": 0}, "on_each_pair's_order": {"agree": 1, "disagree": 0}, "mean_difference": 0.035, "mean_absolute_difference_as_percent_of_the_mean_size": 21.9, "mean_absolute_difference_in_changes_between_members_as_percent_of_their_mean_size": 16.7}, "RPBE against r²SCAN+rVV10": {"on_each_member's_sign": {"agree": 1, "disagree": 0, "too_close_to_tell": 1}, "on_each_pair's_order": {"agree": 1, "disagree": 0}, "mean_difference": -0.055, "mean_absolute_difference_as_percent_of_the_mean_size": 34.4, "mean_absolute_difference_in_changes_between_members_as_percent_of_their_mean_size": 83.3}}}, {"quantity": "the energy added against the step, relative to that in the terrace, in eV", "methods_and_checks": ["Single points in VASP on PBEsol's structures, each stretched to the method's own bulk lattice, at 0 K and with no reconstruction. The method missed our check of whether guests gather at steps: r²SCAN+rVV10 matched 27 of 29 observations on our usual k-mesh, but so does always guessing steps. The cell's size is the largest numerical error that we found. In PBEsol tests of guests on Cu, Mo and Ru, terraces about 1.5 times as wide moved the binding by 0.01 to 0.12 eV, which is 5 to 40% of those over 0.1 eV."], "members": [{"member": "Cd", "note": "This metal is nearly magnetic, and spin wasn't tried, so r²SCAN+rVV10's values may not be of its lowest state.", "r²SCAN+rVV10": 0.16, "PBEsol": 0.11, "RPBE": 0.11}, {"member": "In", "note": "This metal is nearly magnetic, and spin wasn't tried, so r²SCAN+rVV10's values may not be of its lowest state.", "r²SCAN+rVV10": 0.34, "PBEsol": 0.3, "RPBE": 0.3}], "agreement": {"margin": 0.05, "all methods": {"on_each_member's_sign": {"agree": 2, "disagree": 0}, "on_each_pair's_order": {"agree": 1, "disagree": 0}}, "PBEsol against r²SCAN+rVV10": {"on_each_member's_sign": {"agree": 2, "disagree": 0}, "on_each_pair's_order": {"agree": 1, "disagree": 0}, "mean_difference": -0.045, "mean_absolute_difference_as_percent_of_the_mean_size": 18.0, "mean_absolute_difference_in_changes_between_members_as_percent_of_their_mean_size": 5.6}, "RPBE against r²SCAN+rVV10": {"on_each_member's_sign": {"agree": 2, "disagree": 0}, "on_each_pair's_order": {"agree": 1, "disagree": 0}, "mean_difference": -0.045, "mean_absolute_difference_as_percent_of_the_mean_size": 18.0, "mean_absolute_difference_in_changes_between_members_as_percent_of_their_mean_size": 5.6}}}, {"quantity": "the energy added on the terrace, relative to that in the terrace, in eV", "methods_and_checks": ["Single points in VASP on PBEsol's structures, each stretched to the method's own bulk lattice, at 0 K and with no reconstruction. The method missed our check of whether guests gather at steps: r²SCAN+rVV10 matched 27 of 29 observations on our usual k-mesh, but so does always guessing steps. The cell's size is the largest numerical error that we found. In PBEsol tests of guests on Cu, Mo and Ru, terraces about 1.5 times as wide moved the binding by 0.01 to 0.12 eV, which is 5 to 40% of those over 0.1 eV."], "members": [{"member": "Cd", "note": "This metal is nearly magnetic, and spin wasn't tried, so r²SCAN+rVV10's values may not be of its lowest state.", "r²SCAN+rVV10": 0.87, "PBEsol": 0.8, "RPBE": 0.6}, {"member": "In", "note": "This metal is nearly magnetic, and spin wasn't tried, so r²SCAN+rVV10's values may not be of its lowest state.", "r²SCAN+rVV10": 1.08, "PBEsol": 1.06, "RPBE": 0.84}], "agreement": {"margin": 0.05, "all methods": {"on_each_member's_sign": {"agree": 2, "disagree": 0}, "on_each_pair's_order": {"agree": 1, "disagree": 0}}, "PBEsol against r²SCAN+rVV10": {"on_each_member's_sign": {"agree": 2, "disagree": 0}, "on_each_pair's_order": {"agree": 1, "disagree": 0}, "mean_difference": -0.045, "mean_absolute_difference_as_percent_of_the_mean_size": 4.6, "mean_absolute_difference_in_changes_between_members_as_percent_of_their_mean_size": 23.8}, "RPBE against r²SCAN+rVV10": {"on_each_member's_sign": {"agree": 2, "disagree": 0}, "on_each_pair's_order": {"agree": 1, "disagree": 0}, "mean_difference": -0.255, "mean_absolute_difference_as_percent_of_the_mean_size": 26.2, "mean_absolute_difference_in_changes_between_members_as_percent_of_their_mean_size": 14.3}}}]}